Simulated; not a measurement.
{"formula": "Ag3TaSe2S2", "space_group": "Cmm2", "property": "lattice thermal conductivity", "of": {"temperature_K": 300}, "method": {"name": "the phonons' Boltzmann equation with three-phonon, four-phonon and isotope scattering, and wave-like tunnelling between branches, on forces from r²SCAN+rVV10", "program": "The DFT code, phono3py 4.13 and FourPhonon 1.3, with our own scripts for the force constants", "known_error": "In our test of r²SCAN near 300 K on 44 crystals that are bonded in three dimensions, it lay typically 13% above single crystals' measured values and 50% above polycrystals', and one in ten was off by a factor of 2."}, "notes": ["Se and S are ordered here on sites with like surroundings, over which a real sample may mix them at random. The conductivity is the ordered model's. Scattering by disorder is left out, so the disordered alloy's may be several times lower, above all where it mixes unlike masses.", "The conductivity is a mean over directions, for the perfect lattice as it is at 0 K, whether or not that survives to this temperature.", "The force constants were fitted to the forces in 178 randomly displaced supercells, with Born charges found by perturbation theory with r²SCAN.", "The strongest bonds set the cubic forces' share, which says little of a loosely held atom.", "The carriers' medians are weighted by the heat that each mode carries, and that of the free path needn't be the product of the other two. These medians follow whichever modes still carry the heat, so more scattering can raise them.", "Branches are counted from the lowest at each wavevector.", "The phonons' mesh has 1,386 wavevectors, and a listed mode's share of the heat is that of all its equivalent wavevectors together. The modes nearest Γ also stand for the longer waves that the mesh misses, so their shares, and those of the lowest frequencies, depend on the mesh. The four-phonon rates are sampled at random, so the lifetime and share of a mode that is scattered mostly that way can be far off.", "Tunnelling between branches is in the conductivity, and is left out of the shares of the heat and of the medians.", "An element's sites are numbered in the order in which the structure lists them.", "Wavevectors q are in the reciprocal axes of the conventional cell.", "The values leave out spin–orbit coupling.", "The remaining notes are on the crystal's structure and ground state.", "r²SCAN+rVV10 puts Cu's and Ag's filled d levels too high, so such a compound's gap is typically 0.6 to 1.1 eV too narrow, and can close."], "values": {"conductivity_W_per_m_K": 1.4, "conductivity_by_axis_W_per_m_K": {"a": 1.3, "b": 1.5, "c": 1.4}, "isotopically_pure_conductivity_W_per_m_K": 1.4, "conductivity_in_100_nm_grains_W_per_m_K": 0.94, "conductivity_by_axis_within_one_100_nm_grain_W_per_m_K": {"a": 0.9, "b": 1.0, "c": 0.93}, "frequency_below_which_heat_is_carried_in_100_nm_grains_cm-1": {"50%": 23, "90%": 49}, "percent_of_heat_by_the_lowest_three_branches_in_100_nm_grains": 73, "lattice_thermal_diffusivity_mm2_per_s": 1.0, "isochoric_heat_capacity_MJ_per_m3_K": 1.38, "heat_carriers": {"median_free_path_nm": 43, "median_speed_km_per_s": 1.4, "median_lifetime_ps": 31, "percent_of_heat_capacity_that_carries_half_the_heat": 0.71}, "frequency_below_which_heat_is_carried_cm-1": {"50%": 20, "90%": 46}, "percent_of_heat_by_frequency_cm-1": {"0 to 10": 12, "10 to 20": 38, "20 to 30": 28, "30 to 40": 5, "40 to 50": 11, "50 to 60": 4, "over 60": 2}, "percent_of_heat_by_branch": {"1": 28, "2": 31, "3": 22, "4": 5, "5": 6, "6": 5, "7 to 24": 2}, "modes_that_carry_the_most_heat": [{"branch": 3, "at": "q = (1/9, 1/7, 1/11)", "equivalent_wavevectors": 8, "frequency_cm-1": 23, "speed_km_per_s": 2.6, "lifetime_ps": 35, "percent_of_heat": 2.7}, {"branch": 3, "at": "q = (1/9, 0, 1/11)", "equivalent_wavevectors": 4, "frequency_cm-1": 17, "speed_km_per_s": 2.6, "lifetime_ps": 56, "percent_of_heat": 2.4}, {"branch": 2, "at": "q = (1/9, 1/7, 1/11)", "equivalent_wavevectors": 8, "frequency_cm-1": 15, "speed_km_per_s": 2.1, "lifetime_ps": 44, "percent_of_heat": 2.3}, {"branch": 3, "at": "q = (0, 0, 1/11)", "equivalent_wavevectors": 2, "frequency_cm-1": 15, "speed_km_per_s": 3.0, "lifetime_ps": 67, "percent_of_heat": 2.3}, {"branch": 1, "at": "q = (1/9, 1/7, 1/11)", "equivalent_wavevectors": 8, "frequency_cm-1": 9, "speed_km_per_s": 1.2, "lifetime_ps": 140, "percent_of_heat": 2.1}, {"branch": 2, "at": "q = (1/9, 1/7, 0)", "equivalent_wavevectors": 4, "frequency_cm-1": 8, "speed_km_per_s": 1.2, "lifetime_ps": 200, "percent_of_heat": 2.1}, {"branch": 3, "at": "q = (0, 1/7, 0)", "equivalent_wavevectors": 2, "frequency_cm-1": 15, "speed_km_per_s": 2.6, "lifetime_ps": 67, "percent_of_heat": 2.0}, {"branch": 3, "at": "q = (1/9, 0, 0)", "equivalent_wavevectors": 2, "frequency_cm-1": 11, "speed_km_per_s": 2.5, "lifetime_ps": 97, "percent_of_heat": 1.9}], "heat_capacity_weighted_anharmonic_linewidth_percent_of_frequency": 3.4, "that_linewidth_without_four_phonon_scattering_percent": 1.7, "cubic_forces_at_classical_thermal_displacements_percent_of_harmonic": 21, "four_phonon_percent_of_heat_carrying_phonons_scattering": 38, "tunnelling_percent_of_conductivity": 5}, "structure": {"cell": {"a": 8.367, "b": 8.825, "c": 6.077}, "sites": [["Ag", "2a", 0, 0, 0], ["Ag", "4c", 0.25, 0.25, 0.4994], ["Ta", "2a", 0, 0, 0.5006], ["Se", "4d", 0.2437, 0, 0.7333], ["S", "4e", 0, 0.2138, 0.2773]], "relaxed_in": "r²SCAN+rVV10", "starting_structure": "a guess, made by putting other elements into another crystal's structure, and relaxing or resizing it with learned potentials"}, "ground_state": {"method": "r²SCAN+rVV10", "program": "dft", "energy_above_hull_meV_per_atom": 53, "magnetic_order": "none"}, "notes_on_the_results": {"notes": ["The conductivity would be 84% higher without four-phonon scattering, and 1% lower in the relaxation-time approximation. The rise without four-phonon scattering is more than those collisions' share suggests, partly since it rests on modes with little other scattering, which are sampled coarsely.", "Our own correction for the longest sound waves, which phono3py's mesh samples poorly, gives 12% of the conductivity.", "The grains' walls are taken to scatter every phonon. The conductivity in grains includes 0.07 W/(m K) of tunnelling, which was calculated again with the walls' scattering added to the modes' widths. The values by axis within one grain include tunnelling.", "Tunnelling isn't calculated again for the mean values without four-phonon scattering and with one isotope of each element, but is held at 0.07 W/(m K).", "By the fitted force constants, the lowest optical mode at Γ is 34 cm⁻¹, with 77% of its kinetic energy on Ag (42% on Ag2 and 34% on Ag1) and 20% on Se; and the lowest mode of the waves that double the cell, at the zone-boundary point q = (1, 0, 0), is 12 cm⁻¹, with 75% of its kinetic energy on Ag (75% on Ag2) and 19% on Se. Under 40 cm⁻¹ the fit can be off by tens of cm⁻¹, and can hide a weak instability. A mode can be low because its atoms are heavy, so these shares needn't show which atom is held most loosely.", "A separate calculation of its harmonic spectrum, by frozen waves, found no imaginary mode at its own wavevectors."]}, "run_times": {"this_property": ["Drawing of randomly displaced supercells: 2 s on 4 vCPUs (AMD EPYC).", "r²SCAN+rVV10 single point, 142 runs: from 8 s (24 atoms, 12 k-points) to 26 s (40 atoms, 2×2×2 k-mesh) on 16 vCPUs (AMD EPYC), summing to 29 min.", "r²SCAN+rVV10 single point, 40 runs: from 16 s (24 atoms, 2×2×2 k-mesh) to 32 s (32 atoms, 6 k-points) on 4 vCPUs (AMD EPYC), summing to 15 min.", "r²SCAN DFPT permittivity and Born charges with their ground state (8 atoms, 105 k-points, further k-points of its own for the field's response): 18 s on 16 vCPUs (AMD EPYC).", "phono3py and FourPhonon, phonon Boltzmann transport with three-phonon scattering and randomly sampled four-phonon processes, after a fit of force constants to given forces (8 atoms, 1,386 three-phonon q-points): 4.2 min on 16 vCPUs (AMD EPYC).", "Together these used 9.9 vCPU-hours."]}}